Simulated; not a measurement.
{"formula": "CaP2", "space_group": "P2_1/c", "property": "band gap", "method": {"name": "HSE06, without phonons or spin–orbit coupling, but for the values that name the coupling", "program": "dft", "known_error": "In our tests on 150 semiconductors to which it gave 1 to 4 eV, HSE06 missed the measured gap by 0.3 eV on average, and was up to about 1 eV too narrow in ionic ones."}, "notes": ["Coordinates of k are in the reciprocal axes of the conventional cell."], "caution": "The crystal's structure or ground state is in some doubt; see the notes after the results.", "values": {"band_gap_eV": 1.52, "gap_type": "indirect", "valence_top_at": "zone-boundary point k = (0.5, 0, 0)", "conduction_bottom_at": "Γ", "least_direct_gap_eV": 1.84, "least_direct_gap_at": "zone-boundary point k = (0.5, 0, 0)", "band_gap_with_spin_orbit_eV": 1.52}, "structure": {"cell": {"a": 5.895, "b": 11.537, "c": 7.35, "beta": 127.43}, "sites": [["Ca", "2a", 0, 0, 0], ["Ca", "4e", 0.3135, 0.1687, 0.6988], ["P", "4e", 0.1413, 0.6832, 0.3182], ["P", "4e", 0.2575, 0.6336, 0.9072], ["P", "4e", 0.4306, 0.5973, 0.2666]], "relaxed_in": "r²SCAN", "starting_structure": "a guess, made by putting other elements into another crystal's structure, and relaxing or resizing it with learned potentials"}, "ground_state": {"method": "r²SCAN", "program": "dft", "energy_above_hull_meV_per_atom": 45, "band_gap_eV": 1.09, "magnetic_order": "none"}, "notes_on_the_results": {"notes": ["Spin–orbit coupling doesn't change the gap in r²SCAN on this structure, and so is taken not to change HSE06's.", "The remaining notes are on the crystal's structure and ground state.", "Learned potentials relaxed some other structures of this formula and put them higher, and DFT didn't calculate them, so one may still be lower."]}, "run_times": {"this_property": ["HSE06 single point with band energies (18 atoms, 40 k-points, bands at 6 k-points): 30 s on 32 vCPUs (AMD EPYC).", "r²SCAN+SOC single point with band energies (18 atoms, 24 k-points, with a search for the band edges over many further k-points): 17 s on 16 vCPUs (AMD EPYC).", "Together these used 21 vCPU-minutes.", "Of these, the runs added for a study of the band edges with spin–orbit coupling (methods run: r²SCAN+SOC) used 4.5 vCPU-minutes.", "A calculation may also rest on runs that weren't added for it."]}}